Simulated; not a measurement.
{"formula": "Sr2Pd5P2", "space_group": "P4/mmm", "property": "orbital make-up of the electronic states", "method": {"name": "r²SCAN, with Löwdin's projections of the states", "program": "our DFT code", "known_error": "In our tests on 61 crystals, our DFT code and VASP agreed within 0.05 eV on a centre and 1 point on a share nine times in ten, but another choice of orbitals often changes a share by 10 to 60% of itself, and typically moves a centre by 0.1 eV, or by 0.3 for an early metal's d and 0.7 for a metal's p."}, "notes": ["Our DFT code projects the states on free atoms' orbitals, made orthogonal by Löwdin's method, and our own script averages over energy, so counts and shares are approximate.", "A shell's centre is the mean energy of the middle 80% of its filled states, over all its element's atoms, and its marks are the means around their 10% and 90% points. Its count includes its share of the bonds, so a formally empty shell has one too.", "Energies are from the Fermi level, and states are counted down to −12 eV, or −17 for P 3p. A shell may have gaps between its marks, so its centre is a mean and needn't be a level. Weight in a distant band can pull a mark far out, and the centre too.", "Densities of states are of both spins, and are converged to about 5%, except beside narrow peaks and in dips. Those at the Fermi level are averaged over about 0.1 eV, so beside a steep edge they take in its tail.", "The rest of the states lies in shells that aren't named, such as most elements' outer s, or in no orbital, as between the atoms. Most metals' empty p shells aren't projected on, so their neighbours' counts and shares take in part of that weight.", "The empty d shell of Sr is projected on for the shares, and not for the counts.", "The d shell of Sr is wide enough to take in part of the neighbours' states, so its weight at the Fermi level can be too high."], "caution": "The crystal's structure or ground state is in some doubt; see the notes after the results.", "values": {"filled_shells": {"Pd 4d": {"electrons_per_atom": 9.4, "centre_eV": -2.92, "lower_mark_eV": -4.6, "upper_mark_eV": -1.5}, "P 3p": {"electrons_per_atom": 3.8, "centre_eV": -4.24, "lower_mark_eV": -6.7, "upper_mark_eV": -0.6}}, "states_at_the_fermi_level_per_eV_per_atom": 0.36, "mean_states_per_eV_per_atom_in_ranges_from_the_fermi_level": {"−1.5 to 0 eV": 0.51, "−0.3 to 0 eV": 0.47, "0 to 0.3 eV": 0.24, "0 to 1.5 eV": 0.25}, "shares_at_the_fermi_level_percent": {"Pd 4d": 38, "P 3p": 23, "Sr 4d": 15, "the rest": 23}, "states_at_the_fermi_level_per_eV_per_atom_of_its_element": {"Sr 4d": 0.25, "Pd 4d": 0.25, "P 3p": 0.37}}, "structure": {"cell": {"a": 4.265, "c": 8.873}, "sites": [["Sr", "1a", 0, 0, 0], ["Sr", "1b", 0, 0, 0.5], ["Pd", "1c", 0.5, 0.5, 0], ["Pd", "4i", 0, 0.5, 0.2405], ["P", "2h", 0.5, 0.5, 0.3713]], "relaxed_in": "r²SCAN", "starting_structure": "a guess, made by putting other elements into a known structure and scaling its cell"}, "ground_state": {"method": "r²SCAN", "program": "our DFT code", "energy_above_hull_meV_per_atom": 140, "magnetic_order": "none"}, "notes_on_the_results": {"notes": ["Within 1.5 eV of the Fermi level the density of states, per eV and atom and averaged over about 0.1 eV, is highest (0.80) at the lower end of that range. Within 1.5 eV of the Fermi level it is lowest (0.17) at +0.85 eV.", "The remaining notes are on the crystal's structure and ground state.", "Started from a learned potential's guess instead, DFT relaxes the crystal into another form, with space group P4/mmm and 19.62 Å³ per atom, which is 7 meV per atom lower, and which the energy above the hull doesn't count."]}, "run_times": {"this_property": ["Our DFT code, r²SCAN single point with density of states, 2 runs (9 atoms, 256 k-points, 2,048-point k-mesh for the density of states): 17 to 19 s each on 16 vCPUs (AMD EPYC).", "Of these, the runs added for the analysis of the shells (methods run: r²SCAN) used 4.5 vCPU-minutes.", "Of these, the runs added for the analysis of the Fermi level (methods run: r²SCAN) used 5.1 vCPU-minutes.", "A calculation may also rest on runs that weren't added for it."]}}